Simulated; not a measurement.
{"property": "segregation of a dopant, solute or vacancy to a planar fault", "host": "SiC", "host_structure": "zinc-blende", "fault": "extrinsic stacking fault on (1 1 1)", "guest": "Se on a site of Si, neutral", "series": ["Guests on sites of Si at the extrinsic stacking fault on (1 1 1) in zinc-blende SiC"], "definition": "A segregation energy is that of the cell with the guest at a site, less that with it at the reference, 11.6 Å from the fault's middle. A negative one means that the fault binds the guest. The record is for this charge alone, which needn't be the stable one.", "method": "r²SCAN, with plane waves and PAW, in a fixed periodic cell of 240 sites, in which the faults lie 25 Å apart and the guest 10.7 Å from its images. The learned potential PET-MAD, which knows no charge, relaxed 24 starts, with the guest or its neighbours pushed off each site. r²SCAN relaxed every atom, from each ideal site, and from six pushes of the guest or a neighbour, shaken and without symmetry. The plane waves faded out smoothly about a cutoff of 450 eV, with Gaussian smearing of 0.01 eV, and energies are taken to zero width. The k-mesh was 2×2×1, shifted off Γ. The DFT code's search for lower electronic states ran on each final structure, and included magnetic ones. HSE06 and PBEsol repeated the main sites as single points on r²SCAN's structures, at 390 and 390 eV. The structures were scaled by 1.000 for PBEsol, which brings the pure host to that functional's own volume. There is no spin–orbit coupling, and no vibration or temperature. Neighbours are listed out to 2.30 Å, or to 1.22 times the nearest one's distance if that is more.", "known_errors": "No segregation energy has been checked against a measurement. Wider or longer cells moved ten guests' energies by 0.003 eV (3%) on average, and at most by 0.019. A search with about three times the starts, and harder shakes, changed one of 32 cases drawn at random by over 0.01 eV: an interstitial H, by 0.08. None of those guests had a lone pair.", "doubts": ["Some of these results are doubtful; see the notes after them."], "segregation_energy_on_the_site_nearest_the_fault's_middle_eV": {"r2SCAN": -0.081, "HSE06": -0.096, "PBEsol": 0.249}, "agreement": "The methods disagree on the sign. They span 0.345, or 243% of their mean size.", "sites": [{"height_ang": -0.95, "segregation_energy_eV": {"r2SCAN": -0.081, "HSE06": -0.096, "PBEsol": 0.249}, "r2SCAN": {"without_the_guest": {"stacking": "cubic", "neighbours_ang": "4 C at 1.885", "bader_charge_e": 2.9}, "neighbours_ang": "3 C at 1.986, 1 C at 2.421", "move_off_the_site_ang": 0.06, "bader_charge_e": 0.68, "gap_on_a_mesh_that_misses_the_band_edges_eV": 0.44}}, {"height_ang": 1.57, "segregation_energy_eV": {"r2SCAN": 0.225, "HSE06": 0.296, "PBEsol": 0.496}, "r2SCAN": {"without_the_guest": {"stacking": "hexagonal", "neighbours_ang": "3 C at 1.888, 1 C at 1.893", "bader_charge_e": 2.88}, "neighbours_ang": "3 C at 2.041, 1 C at 2.285", "move_off_the_site_ang": 0.06, "bader_charge_e": 0.67, "gap_on_a_mesh_that_misses_the_band_edges_eV": 0.13}}, {"height_ang": -3.47, "segregation_energy_eV": {"r2SCAN": 0.183}, "r2SCAN": {"without_the_guest": {"stacking": "hexagonal", "neighbours_ang": "3 C at 1.888, 1 C at 1.893", "bader_charge_e": 2.88}, "neighbours_ang": "3 C at 1.959", "move_off_the_site_ang": 0.52, "bader_charge_e": 0.44, "gap_on_a_mesh_that_misses_the_band_edges_eV": 0.84}}, {"height_ang": 4.09, "segregation_energy_eV": {"r2SCAN": -0.067}, "r2SCAN": {"without_the_guest": {"stacking": "cubic", "neighbours_ang": "4 C at 1.885", "bader_charge_e": 2.9}, "neighbours_ang": "3 C at 1.980", "move_off_the_site_ang": 0.07, "bader_charge_e": 0.68, "gap_on_a_mesh_that_misses_the_band_edges_eV": 0.31}}, {"height_ang": -11.01, "segregation_energy_eV": {"r2SCAN": 0.008}, "r2SCAN": {"without_the_guest": {"stacking": "cubic", "neighbours_ang": "4 C at 1.886", "bader_charge_e": 2.89}, "neighbours_ang": "3 C at 1.947", "move_off_the_site_ang": 0.48, "bader_charge_e": 0.46, "gap_on_a_mesh_that_misses_the_band_edges_eV": 0.78}}, {"height_ang": 11.64, "role": "the reference", "stands_at_eV": 0.0, "r2SCAN": {"without_the_guest": {"stacking": "cubic", "neighbours_ang": "4 C at 1.886", "bader_charge_e": 2.89}, "neighbours_ang": "3 C at 1.942, 1 C at 1.946", "move_off_the_site_ang": 0.0, "bader_charge_e": 0.77, "gap_on_a_mesh_that_misses_the_band_edges_eV": 0.0}}], "change_in_the_fault's_energy_for_each_percent_of_those_sites_mJ_per_m2": {"about": "It's an estimate for dilute guests spread at random, with no segregation. One part sums the energies on the 4 atomic planes of Si nearest the fault, and is uncertain by about 0.6, from the reference alone. The other is from the fault's own stress, as each per cent changes the lattice by +0.037%, taken as alike along all axes.", "r2SCAN": 5.5, "its_parts": {"from_the_sites": 5.1, "from_the_lattice": 0.4}}, "relaxation_volume_at_the_reference_from_the_cell's_pressure_r2SCAN_ang3": 2.3, "clean_fault_r2SCAN": {"energy_mJ_per_m2": -1.5, "expansion_along_the_normal_ang": 0.015, "volume_for_each_site_ang3": 10.34}, "perfect_crystal_r2SCAN": {"space_group": "F-43m (216)", "unstrained_cell_to_which_the_indices_refer": {"a_ang": 4.356, "b_ang": 4.356, "c_ang": 4.356, "alpha": 90.0, "beta": 90.0, "gamma": 90.0}, "bulk_modulus_at_fixed_shape_and_sites_GPa": 227, "unstrained_gap_eV": 1.72}, "structures_r2SCAN": {"about": "The atoms are those nearest the guest, in Å from it, with z along the fault's normal.", "cell_ang": [[9.241, -5.336, 0.0], [0.0, 10.671, 0.0], [0.0, 0.0, 25.167]], "at_a_height_of_-0.95_ang": ["Se 0.000 0.000 0.000", "C -0.001 -0.017 1.985", "C -1.622 -0.930 -0.670", "C 1.621 -0.931 -0.670", "C -0.002 2.273 -0.832", "Si 1.556 -2.674 -0.020", "Si -1.558 -2.674 -0.020", "Si 1.561 0.945 2.502", "Si -1.563 0.945 2.502", "Si 3.101 0.070 -0.029", "Si -0.001 -1.797 2.532", "Si -3.103 0.070 -0.029", "Si 1.543 -0.836 -2.578", "Si -1.545 -0.836 -2.578", "C -0.001 0.081 -3.151", "Si 1.544 2.796 -0.066", "Si -1.546 2.796 -0.066", "Si -0.001 1.933 -2.583"], "at_the_reference": ["Se 0.000 0.000 0.000", "C 0.007 0.004 1.939", "C -0.011 -1.833 -0.644", "C -1.593 0.907 -0.644", "C 1.592 0.919 -0.637", "Si 1.540 0.889 -2.560", "Si -1.542 2.711 0.020", "Si 1.577 -2.692 0.020", "Si -1.577 -0.910 2.535", "Si 1.543 2.717 0.023", "Si -0.007 -1.784 -2.564", "Si -1.548 0.886 -2.564", "Si 3.124 -0.023 0.023", "Si -1.586 -2.694 0.020", "Si -3.126 -0.026 0.019", "Si 0.005 1.829 2.538", "Si 1.587 -0.910 2.538"]}, "notes_on_the_results": {"doubts": ["In HSE06 the DFT code warned of excitonic_instability. That is a numerical caution on a cell with little or no gap, and not a finding.", "At some sites the cell has almost no gap, so a level is partly filled, and the guest needn't have the cell's charge.", "The lowest form found isn't the same at every site, so a lower one may have been missed at some."]}, "run_times": ["r²SCAN relaxation of the perfect crystal, in the DFT code (2 atoms): 8 s on 8 vCPUs (AMD EPYC).", "r²SCAN relaxation of a fault, with single points of it and of the perfect crystal, in the DFT code (20 atoms): 52 s on 16 vCPUs (Intel Xeon 6975P-C).", "a search of a guest's sites and forms on the learned potential PET-MAD (240 atoms): 196 s on 16 vCPUs (AMD EPYC).", "r²SCAN runs of the wide cell without a guest, in the DFT code, 2 runs (240 atoms): 12 to 117 s each on 16 vCPUs (AMD EPYC, AMD EPYC 9755).", "r²SCAN relaxation and single point of a guest at one site, in the DFT code, 42 runs (240 atoms): 193 to 2,617 s each on 16 vCPUs (AMD EPYC, Intel Xeon, Intel Xeon 6975P-C).", "HSE06 single points on r²SCAN's structures, in the DFT code (240 atoms): 43 s on one H100.", "PBEsol search for the perfect crystal's volume, in the DFT code (2 atoms): 3 s on 8 vCPUs (AMD EPYC).", "PBEsol single points on r²SCAN's structures, in the DFT code, 3 runs (240 atoms): 130 to 190 s each on 16 vCPUs (AMD EPYC, Intel Xeon)."]}